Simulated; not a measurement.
{"film": "amorphous In–Sn oxide (In:Sn = 5:1)", "defect": "an oxygen vacancy", "series": "Oxygen vacancies in amorphous In–Sn oxide (In:Sn = 5:1), from site to site", "method": "Plane-wave PAW DFT in our DFT code, at the one k-point (¼, ¼, ¼) and at the film's own fixed lattice. r²SCAN found the structures, with the middle of a smooth cutoff at 330 eV in the searches and then at 540 eV. HSE06, DD-PBE0 and HISS are single points at those structures, at 510 eV. DD-PBE0 has 1/ε∞ = 0.242 of exact exchange, by the film's calculated ε∞, and HISS is a double range-separated hybrid. An even number of electrons was relaxed without spin, and then tested for a lower magnetic state in r²SCAN, but in the hybrids only at saddles with a narrow gap. \"HSE06, relaxed\" is no single point, but has each structure converged again in HSE06. At each charge DFT relaxed starting structures about the site, and for a full shell that stayed there a learned potential proposed more. The lowest form at the site was taken, which needn't be the lowest in the cell. Where hops were searched, it then settled, step by step, into any lower minimum that it reaches with its electrons kept, either over less than 0.2 eV or, if that minimum is no hop away, by a way no higher than its lowest hop. Values are for the settled form unless they say otherwise. A vacancy lies at that O site of the perfect film which is left over when all O are matched to those by the least movement, so it can move while trapped electrons stay on some of the same metals. An ionised one often settles at another site, and its main level then includes that move. Annealing, which wasn't done, would let an ionised one find lower sites and the glass close up further about it, and so raise its levels. Where no other start held two electrons, some moved metals or an O by 1 to 3 Å to make room for them, and how fast such a form arises is unknown. A hop moves an O or H by over 1.5 Å to another site, or changes what an H is bonded to. It keeps any trapped electrons at every minimum and saddle on its way, and in r²SCAN has a barrier back of at least 0.15 eV. Its barrier is r²SCAN's highest saddle over the start, with no zero-point energy or correction for images. Where it has several, those within 0.1 eV of that one were tested too, and some lower ones, as where its prefactor is large. Its rate adds the waiting time over any of them that lengthens the wait by a quarter or more in some method. An untested one may still be the slowest. A rate is along that one way, and counts no time in any minimum but the start. A hop's end may fall further. A single hop may be undone, so these aren't the activation energies of diffusion. Climbing-image nudged elastic bands (NEBs) ran towards the likeliest neighbouring minima. A saddle was sought at each hump, and any that converged was relaxed down both sides, until saddles, or NEBs with no hump, joined the two ends, or a few rounds had run. The lowest hops found are given, with each sort of end in turn. Rates are from harmonic transition-state theory with quantum modes and no thermal expansion, times Skodje and Truhlar's tunnelling factor for a parabolic barrier. A prefactor is one saddle's rate divided by exp(−barrier/kT), so it includes the zero-point energy, which the barrier leaves out. Every method's rate has r²SCAN's prefactor, in which any other mode within 15 cm⁻¹ of zero counts as 15. The modes are the whole cell's, at the lower cutoff. Structures and charges are r²SCAN's. A metal counts as bonded to O and to H within 2.65 and 2.45 Å for In and 2.6 and 2.35 Å for Sn. A bond to O is broken or made if it passes that by 0.15 Å on both sides. Coordinates are in Å from the O, the vacant site, the H or the middle of two H.", "film's_making": "The film is modelled by 6 cubic and periodic cells of 155 atoms, with no surface and no hydrogen of their own. They're fully oxidised (In at +3, Sn at +4), so no cation dopes them, and they have no carriers. A learned potential cooled each from a melt, at 30 K/ps from 1,900 to 700 K, at no pressure. Its cations began mixed at random, and cells so small can't show whether they would separate. 3 more of this film's cells were dropped for beginning to crystallise. r²SCAN relaxed the cells to zero pressure, though a cube keeps a shear stress, mostly of 1 to 2 GPa, and aged them: it put a vacancy (neutral, and +2) or a proton at each O, or a hydride beside each metal atom, relaxed, undid that and relaxed again, and kept forms that were over 0.04 eV lower with no O–O or metal–metal bond. A wider search can still find lower ones. A sputtered or ALD film isn't made so, and its structure may differ.", "known_errors": "A random sample of defects was repeated, across some tens of amorphous oxides of In or Sn with various other cations. At the same structures, 55 r²SCAN barriers differed in VASP by 0.04 eV (root mean square; 5% of their mean). Against the RPA at the same structures, 227 barriers differed by 14% of their mean in r²SCAN, 8% in HSE06, 7% in DD-PBE0 and 18% in HISS (root mean squares). On average r²SCAN's were 7% lower, and HISS's 7% higher. The following tests are of the same methods in amorphous In–Ga–Zn oxides, and not in this film. At 34 sites r²SCAN's search was repeated with twice the effort and another seed. Of their 50 lowest barriers, 37 stayed within 0.05 eV. The rest moved by a median of 24%, and three several-fold, mostly as the defect began in another form. At the full cutoff and with opposite finite differences, 12 hops' r²SCAN prefactors moved by 0.08 of a decade (root mean square; 20%), but the harmonic approximation itself wasn't tested. Converged again in cells eight times as large, in r²SCAN at the lower cutoff, 61 barriers moved by 0.10 eV (root mean square; 12% of their mean), and most where the defect rearranges the film widely. Nine more had saddles whose filled level lay over r²SCAN's conduction edge or within 0.3 eV of it, and at least four of those ionised. Even with their electrons kept at the defect, the nine fell by 25% on average (17% in HSE06 at those structures), and two by over 75%. ", "lab_check": "Nothing that this method gives for defects in this film has been checked against measurements. Against six measured amorphous oxides with Sn or Mg, HSE06's gaps were on average 31% too narrow, and HISS's and DD-PBE0's 12 and 15% off (root mean squares). What follows is of the same method in oxides of In, Ga and Zn alone. We found no measured barrier or rate that is known to be this defect's, so these values are unchecked. Models of films' anneals and transistors' drift that were built on like calculations have missed their tests against measurements.", "cell": {"atoms": "In50 Sn10 O95", "side_Å": 12.66, "film's_density_g/cm³": 6.92}, "site": "cell 5, site 115 (In2Sn), an O that was chosen at random, apart from its cell's others", "charges": [{"charge": "+2", "start": {"vacant_O_site_in_the_perfect_film": {"its_metals_(and_how_many_O_each_has)": "Sn at 2.00 Å (5 O), In at 2.10 Å (5 O), In at 2.11 Å (5 O)", "Bader_charge_e": -1.26, "electron's_potential_energy_over_the_mean_at_O_eV": -0.27}}, "search": "13 relaxations at neighbouring places, 40 NEBs and 57 saddles", "hops": [{"hop": "the vacancy moves", "saddles_on_the_way": 6, "at_the_highest": "a rearrangement on the way", "film's_change": {"furthest_move": "O by 3.65 Å", "move_over_0.5_Å": "18 O, 3 Sn and 1 In", "bonds_broken": "14 In–O and 5 Sn–O", "bonds_made": "14 In–O and 5 Sn–O"}, "saddle": {"its_unstable_mode_moves_most": "Sn", "moving_O's_metals": "In at 2.18 Å (6 O), In at 2.20 Å (5 O), In at 2.20 Å (6 O)", "atoms_within_3.5_Å_of_the_moving_O_xyz": "O 0.00 0.00 0.00; In 0.70 1.42 1.51; In -1.11 -1.34 1.34; In -0.90 0.68 -1.89; O -1.43 0.49 2.29; O 1.24 1.03 -2.45; Sn 2.48 -0.37 -1.78; O -2.78 1.06 -0.99; O 2.72 0.93 1.35; O 1.37 2.89 0.02; O -2.59 -1.90 0.01; In -2.51 1.82 0.96; O 2.72 -1.75 -0.37; O -1.34 -1.30 -2.74; O 0.16 -2.97 1.69", "imaginary_wavenumber_cm⁻¹": 62}, "end": {"metals_about_the_emptied_site": "In2Sn"}, "end_over_the_start_eV": {"r²SCAN": -1.05, "HSE06": -1.15, "DD-PBE0": -1.15, "HISS": -1.37, "HSE06, relaxed": -1.14}, "barrier_eV": {"r²SCAN": 1.24, "HSE06": 1.2, "DD-PBE0": 1.2, "HISS": 1.21, "HSE06, relaxed": 1.21}, "barrier's_range_across_methods": {"eV": 0.04, "percent_of_their_mean": 4}, "zero-point_change_eV": 0.01, "other_saddles_that_slow_it": [{"over_r²SCAN's_highest_eV": {"r²SCAN": -0.13, "HSE06": 0.0, "DD-PBE0": -0.01, "HISS": 0.1}, "imaginary_wavenumber_cm⁻¹": 87, "zero-point_change_eV": -0.02, "prefactor_THz": {"100 °C": 4.9, "250 °C": 4.6, "400 °C": 4.5}}], "rates": {"100 °C": {"prefactor_THz": 3.1, "log10_of_the_rate_per_second": {"r²SCAN": -4.2, "HSE06": -3.9, "DD-PBE0": -3.8, "HISS": -4.9, "HSE06, relaxed": -4.1}, "range_in_decades": 1.1}, "250 °C": {"prefactor_THz": 3.4, "log10_of_the_rate_per_second": {"r²SCAN": 0.6, "HSE06": 0.7, "DD-PBE0": 0.8, "HISS": 0.1, "HSE06, relaxed": 0.6}, "range_in_decades": 0.8}, "400 °C": {"prefactor_THz": 3.6, "log10_of_the_rate_per_second": {"r²SCAN": 3.2, "HSE06": 3.3, "DD-PBE0": 3.4, "HISS": 2.8, "HSE06, relaxed": 3.2}, "range_in_decades": 0.6}}, "notes": ["Its rates count the other saddle given too, while the barrier and the prefactor beside them are those of r²SCAN's highest alone. A height over it is from single points at both saddles, as the search left them, with spin tested only at a narrow gap. Relaxed HSE06 takes HSE06's."]}, {"hop": "the vacancy moves", "saddles_on_the_way": 5, "film's_change": {"furthest_move": "O by 2.01 Å", "move_over_0.5_Å": "24 O, 3 Sn and 8 In", "bonds_broken": "15 In–O and 6 Sn–O", "bonds_made": "19 In–O and 5 Sn–O"}, "saddle": {"its_unstable_mode_moves_most": "O", "moving_O's_metals": "Sn at 1.92 Å (4 O), In at 2.16 Å (6 O)", "atoms_within_3.5_Å_of_the_moving_O_xyz": "O 0.00 0.00 0.00; Sn -1.21 -0.44 1.43; In 0.05 1.32 -1.71; O 1.78 0.19 -1.94; O 1.42 -1.98 1.63; In 1.93 -0.04 2.28; O -1.89 0.60 -2.25; O -0.12 -0.06 3.03; O -2.83 0.68 1.13; O -1.46 2.74 -0.65; O -0.64 2.74 1.77; In -2.04 -1.53 -2.12", "imaginary_wavenumber_cm⁻¹": 104}, "end": {"metals_about_the_emptied_site": "In3Sn"}, "end_over_the_start_eV": {"r²SCAN": 0.75, "HSE06": 0.68, "DD-PBE0": 0.68, "HISS": 0.57, "HSE06, relaxed": 0.69}, "barrier_eV": {"r²SCAN": 1.3, "HSE06": 1.27, "DD-PBE0": 1.27, "HISS": 1.21, "HSE06, relaxed": 1.29}, "barrier's_range_across_methods": {"eV": 0.09, "percent_of_their_mean": 7}, "zero-point_change_eV": 0.01, "other_saddles_that_slow_it": [{"over_r²SCAN's_highest_eV": {"r²SCAN": -0.06, "HSE06": -0.07, "DD-PBE0": -0.07, "HISS": -0.01}, "imaginary_wavenumber_cm⁻¹": 62, "zero-point_change_eV": 0.01, "prefactor_THz": {"100 °C": 3.1, "250 °C": 3.4, "400 °C": 3.6}}], "rates": {"100 °C": {"prefactor_THz": 1.8, "log10_of_the_rate_per_second": {"r²SCAN": -5.4, "HSE06": -4.9, "DD-PBE0": -4.9, "HISS": -4.3, "HSE06, relaxed": -5.2}, "range_in_decades": 1.1}, "250 °C": {"prefactor_THz": 1.9, "log10_of_the_rate_per_second": {"r²SCAN": -0.3, "HSE06": 0.0, "DD-PBE0": 0.0, "HISS": 0.4, "HSE06, relaxed": -0.2}, "range_in_decades": 0.8}, "400 °C": {"prefactor_THz": 2.0, "log10_of_the_rate_per_second": {"r²SCAN": 2.5, "HSE06": 2.7, "DD-PBE0": 2.7, "HISS": 3.1, "HSE06, relaxed": 2.6}, "range_in_decades": 0.6}}, "notes": ["Its rates count the other saddle given too, while the barrier and the prefactor beside them are those of r²SCAN's highest alone. A height over it is from single points at both saddles, as the search left them, with spin tested only at a narrow gap. Relaxed HSE06 takes HSE06's."]}], "notes": ["1 of the lowest hops didn't hold at the full cutoff."]}, {"charge": "0", "start": {"vacant_O_site_in_the_perfect_film": {"its_metals_(and_how_many_O_each_has)": "Sn at 2.00 Å (5 O), In at 2.10 Å (5 O), In at 2.11 Å (5 O)", "Bader_charge_e": -1.26, "electron's_potential_energy_over_the_mean_at_O_eV": -0.27}, "trapped_electrons": {"of_the_highest_filled_level": "Sn with 4 O has 21% (and gains 0.79 e), In with 5 O has 12% (and gains 0.32 e)", "closest_of_those_metals": "Sn–In at 3.00 Å, against 3.51 in the perfect film"}}, "search": "14 relaxations at neighbouring places, 15 NEBs and 15 saddles", "ionising": "It can give electrons to the conduction band. In r²SCAN the lowest such way found has its top 0.50 eV over the start. That is only an upper bound, and has no rate, since the band lies well over its true edge at this k-point. That way is lower than any hop that was found at this charge, so in r²SCAN it would probably ionise first.", "hops": [{"hop": "the vacancy moves", "saddles_on_the_way": 2, "at_the_highest": "a rearrangement on the way", "film's_change": {"furthest_move": "O by 2.10 Å", "move_over_0.5_Å": "6 O, 1 In and 1 Sn", "bonds_broken": "6 In–O and 1 Sn–O", "bonds_made": "6 In–O and 2 Sn–O"}, "saddle": {"its_unstable_mode_moves_most": "O", "moving_O's_metals": "Sn at 2.08 Å (4 O), In at 2.11 Å (6 O), Sn at 2.36 Å (7 O)", "atoms_within_3.5_Å_of_the_moving_O_xyz": "O 0.00 0.00 0.00; Sn 1.25 1.60 -0.43; In 0.52 -1.65 1.20; Sn -1.71 -1.12 -1.18; In -1.95 1.89 0.62; O -1.44 0.58 -2.33; O 0.10 -1.89 -2.08; O -2.86 0.03 0.08; O -0.39 2.77 -0.65; O -1.32 -2.59 0.34; In 2.21 -1.34 -1.80; O 2.24 1.87 1.27; O 2.19 -2.38 0.02; O -1.61 1.36 2.62; O -0.72 -1.51 2.95; O 2.16 -0.90 2.56", "imaginary_wavenumber_cm⁻¹": 113}, "end": {"trapped_electrons": {"of_the_highest_filled_level": "In with 4 O has 17% (and gains 0.52 e), In with 4 O has 8% (and gains 0.28 e), In with 5 O has 7% (and gains 0.20 e)", "closest_of_those_metals": "In–In at 3.27 Å, against 3.57 in the perfect film"}, "metals_about_the_emptied_site": "In3"}, "end_over_the_start_eV": {"r²SCAN": 1.64, "HSE06": 1.66, "DD-PBE0": 1.68, "HISS": 1.98}, "barrier_eV": {"r²SCAN": 2.34, "HSE06": 2.53, "DD-PBE0": 2.58, "HSE06, relaxed": 2.53}, "barrier's_range_across_methods": {"eV": 0.24, "percent_of_their_mean": 10}, "zero-point_change_eV": -0.06, "rates": {"100 °C": {"prefactor_THz": 150.0, "log10_of_the_rate_per_second": {"DD-PBE0": -20.7}}, "250 °C": {"prefactor_THz": 120.0, "log10_of_the_rate_per_second": {"DD-PBE0": -10.8}}, "400 °C": {"prefactor_THz": 110.0, "log10_of_the_rate_per_second": {"DD-PBE0": -5.3}}}, "notes": ["At the saddle, in HISS, the electrons lie in the conduction band, so there is no value.", "At the saddle, in r²SCAN, HSE06 and relaxed HSE06, the highest filled level lies over the conduction edge or within 0.3 eV of it, so in a larger cell the band may take its electrons.", "At the saddle, in HISS, two electrons are unpaired, though the structure was found without spin.", "At the saddle, the program warns of gap_may_close in HSE06, DD-PBE0, HISS and relaxed HSE06.", "At the end, in r²SCAN, the highest filled level lies over the conduction edge or within 0.3 eV of it, so in a larger cell the band may take its electrons.", "At the end, relaxing in HSE06 led to another structure, with a move of 0.9 Å, so that has no value."]}], "notes": ["The search went on past any minimum in which its electrons stayed on the same two metals, or in the same lone pair of a Sn, Sb or Ge, and counted that as its own site."]}], "note_on_the_runs": "A run of rough relaxations has up to four, with the time of all and the steps of the longest.", "run_times": ["rough r²SCAN relaxations of a search, in our DFT code, 8 runs (154 atoms): 87 to 1,181 s each on 4 vCPUs (AMD EPYC, Intel Xeon).", "rough r²SCAN bands, with their saddles and descents, in our DFT code, 55 runs (154 atoms): 276 to 5,253 s each on 4 vCPUs (AMD EPYC, Intel Xeon).", "r²SCAN saddle search and single point, in our DFT code, 4 runs (154 atoms): 307 to 616 s each on 8 vCPUs (Intel Xeon).", "single points in HSE06, DD-PBE0, HISS, with the search for lower states, in our DFT code, 4 runs (154 atoms): 712 to 2,320 s each on 16 vCPUs (AMD EPYC, Intel Xeon).", "HSE06 saddle search and single point, in our DFT code, 2 runs (154 atoms): 598 to 682 s each on 16 vCPUs (AMD EPYC).", "r²SCAN relaxation and single point, in our DFT code, 4 runs (154 atoms): 246 to 436 s each on 8 vCPUs (Intel Xeon).", "single points in HSE06, DD-PBE0, HISS, with the search for lower states, in our DFT code, 3 runs (154 atoms): 42 to 201 s each on one H100.", "HSE06 relaxation and single point, in our DFT code, 3 runs (154 atoms): 290 to 849 s each on 16 vCPUs (AMD EPYC, Intel Xeon).", "the whole cell's rough r²SCAN force constants, by finite differences, in our DFT code, 8 runs (154 atoms): 165 to 180 s each on one H100.", "HSE06 saddle search and single point, in our DFT code (154 atoms): 29 s on one H100.", "HSE06 relaxation and single point, in our DFT code (154 atoms): 36 s on one H100.", "single points in r²SCAN, HSE06, DD-PBE0, HISS, with the search for lower states, in our DFT code, 7 runs (154 atoms): 37 to 275 s each on one H100."]}